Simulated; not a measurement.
{"material": "P-62m Pd₂Si(11-21) on P4₂/mnm MgF₂(101)", "family": "metals on semiconductors and insulators", "design": {"substrate": "MgF2", "film": "Pd2Si", "fit": 1}, "method": "One abrupt interface between two stoichiometric slabs in vacuum, at 0 K, with the film strained to the substrate. Indices are on the axes of each space group's standard setting. Each crystal was relaxed beforehand in r²SCAN+rVV10 in VASP. The learned potential PET-MAD ranked its faces and endings, and with D3 chose the arrangement, and but for magnetic metals and some other magnets set the film's thinning and inner displacements and each slab's far face, which DFT holds as they are. r²SCAN+rVV10 in our DFT code (PAW, 480 eV, dipole correction) relaxed up to 6 Å on each side of the interface, and the same atoms of each slab alone, for up to three pairs of endings. The values are those of the pair with the highest work of separation less the cost of its two cuts, which is the potential's less what the bare slabs gain in DFT. Band edges are those of the unstrained bulk crystals in HSE06, plus any spin–orbit shift from r²SCAN in VASP, lined up by the atoms' potentials in each slab's middle, and followed to the interface along any field there.", "check_against_measurements": {"summary": "The barriers were compared with published measurements on 249 pairs, whatever face was measured and with a pair's two barriers related by its measured gap, and were 0.45 eV off for electrons and 0.53 for holes (root mean square), with the largest misses on wide gaps. Their differences between two substrates under one metal beat predicting none, though for electrons only narrowly without the gaps of over 5 eV, but those between two metals on one substrate didn't: they were 0.44 eV off against 0.38, though 70% of those measured at 0.2 eV or more had the right sign. The works were compared with those of 62 pairs, mostly from liquid drops on ceramics or glass and then raised by 28% (the median by which the solid metals' calculated surface energies exceed their liquids' measured surface tensions), and were 0.76 J/m² too high on average, most of all on nitrides, SiC and diamond, and their differences were worse than predicting none (1.04 against 0.54 J/m²). The dipole is unchecked. Where two metals' barriers were calculated to differ by 0.65 eV or more, the measured difference was typically a third of that, so a ranking of metals is the calculation's, and may not hold in real contacts. The 25 electron barriers that were calculated at 0.6 eV or less, with 1.5 eV or more for holes, were 0.5 eV too low on average. About a fifth of the library was added after this comparison: most of its magnets, ordered alloys and semimetals, every crystal of over 24 atoms, and those with Pr, Nd or a noble gas. Eleven electron barriers with those metals, seven of them Cr's, were then 0.77 eV off, or 0.43 without Cr on BN, which was 2.2 eV too low. Three more were stopped unfinished.", "properties": {"electron barrier": {"bar": "missed, with an error in a change of substrate of 0.63 eV, against a bar of 0.40 and 1.31 for predicting no change", "least_change_taken_as_resolved": "0.65 eV"}, "hole barrier": {"bar": "missed, with an error in a change of substrate of 0.80 eV, against a bar of 0.40 and 1.71 for predicting no change", "least_change_taken_as_resolved": "0.8 eV"}}, "failed": {"a barrier's change between two metals on one substrate": "an error of 0.44 eV, against a bar of 0.40 and 0.38 for predicting no change", "work of separation": "an error in a change of 1.04 J/m², against a bar of 0.45 and 0.54 for predicting no change"}}, "known_limit": "Against measurements of liquid metals on crystals with a gap, this method's works of separation did worse than predicting no change. They are those of ideal, clean faces, and can be many times the measured ones, above all on diamond, SiC and nitrides.", "warnings": ["Nothing tests how far the two crystals would react in time, or whether this interface could be grown. Other faces, endings or oxygen contents can give very different values."], "substrate": {"formula": "MgF2", "space_group": "P4_2/mnm", "lattice_lengths_A": [4.586, 4.586, 3.027], "face": "(101)", "cells_in_the_ending": 1, "outer_planes_before_relaxing": "F₂, Mg₂ at 0.8 Å, F₂ at 1.5 Å, F₂ at 2.5 Å", "on_the_relaxed_bare_face": "each element's outermost atom lies at a depth of 0.0 Å for F and 0.8 Å for Mg", "hse06_gap_eV": 9.63, "r2scan_rvv10_gap_without_spin_orbit_coupling_eV": 8.14, "spin_orbit_coupling_included": false, "bare_ionisation_energy_eV": 10.64, "bare_electron_affinity_eV": 1.01}, "film": {"formula": "Pd2Si", "space_group": "P-62m", "lattice_lengths_A": [6.466, 6.466, 3.492], "face": "(11-21)", "cells_in_the_ending": 1, "outer_planes_before_relaxing": "Pd₂Si₂, Pd₃ at 0.6 Å, PdSi at 1.2 Å, Pd₂Si₂ at 2.5 Å", "on_the_relaxed_bare_face": "each element's outermost atom lies at a depth of 0.0 Å for Pd and 0.0 Å for Si", "note": "The lattice lengths are the unstrained crystal's, and the bare levels the strained film's.", "bare_work_function_eV": 5.11}, "fit": "1 cell of Pd₂Si(11-21) on 2 of MgF₂(101), with [2-1-1-3] along [1-1-1], in 50.4 Å² and 141 atoms; the film is strained by −1.9% and −3.6% in the plane and +3.1% along its normal", "values": {"electron_barrier_eV": 3.19, "hole_barrier_eV": 6.44, "work_of_separation_J_per_m2": 0.45, "shortest_distance_across_A": 1.94, "interface_dipole_eV": 0.91}, "standard_errors": {}, "definitions": {"electron_barrier_eV": "The substrate's conduction edge less the Fermi level.", "hole_barrier_eV": "The Fermi level less the substrate's valence edge.", "work_of_separation_J_per_m2": "The energy to part the interface into two relaxed slabs, with the film still strained.", "shortest_distance_across_A": "The shortest distance between an atom of the substrate and one of the film.", "interface_dipole_eV": "How far joining raises the film's levels against the substrate's, from where a common vacuum level puts them."}, "search": ["the learned potential PET-MAD, with D3's dispersion, relaxed 32 placings, and has a work of separation of 0.65 J/m² for this one", "MgF₂ ends, before relaxing and in one cell of its face, in F₂, Mg₂ at 0.8 Å, F₂ at 1.5 Å, F₂ at 2.5 Å", "Pd₂Si ends, before relaxing and in one cell of its face, in Pd₂Si₂, Pd₃ at 0.6 Å, PdSi at 1.2 Å, Pd₂Si₂ at 2.5 Å"], "other_endings": [], "bonding": "shortest distance across 1.94 Å (Si–F, the film's atom first); contacts within 1.17 times their covalent radii and 0.7 Å of both atoms' shortest: Si–F 2.0 per nm² at 1.94 Å, Pd–Mg 4.0 per nm² at 3.03–3.12 Å", "structure": {"cell_A": [[4.586, 5.495, 0.0], [-4.586, 5.495, 0.0], [0.0, 0.0, 46.08]], "symbols": "F F Mg Mg F F F F Mg Mg F F F F Mg Mg F F F F Mg Mg F F F F Mg Mg F F F F Mg Mg F F F F Mg Mg F F F F Mg Mg F F F F Mg Mg F F F F Mg Mg F F F F Mg Mg F F F F Mg Mg F F F F Mg Mg F F F F Mg Mg F F F F Mg Mg F F F F Mg Mg F F Si Pd Pd Pd Pd Pd Pd Si Si Si Pd Pd Pd Pd Pd Pd Si Si Si Pd Pd Pd Pd Pd Pd Si Si Si Pd Pd Pd Pd Pd Pd Si Si Si Pd Pd Pd Pd Pd Pd Si Si", "substrate_atoms": 96, "positions_from_the_learned_potential_A": [[1.38, 5.0, 7.09], [0.91, 2.26, 7.09], [0.13, 0.72, 7.88], [2.16, 3.47, 7.88], [-1.4, 7.33, 8.54], [3.69, 4.58, 8.55], [1.39, 3.35, 9.67], [-3.68, 6.09, 9.67], [-0.02, 4.5, 10.38], [-2.27, 7.24, 10.38], [-1.4, 5.65, 11.14], [-0.9, 8.4, 11.14], [1.39, 1.68, 12.15], [0.9, 4.43, 12.15], [-0.0, 2.84, 12.92], [-2.29, 5.59, 12.92], [3.2, 4.0, 13.68], [-0.9, 6.75, 13.68], [-3.2, 5.51, 14.68], [0.9, 2.76, 14.68], [-0.0, 1.17, 15.44], [2.29, 3.92, 15.44], [-1.39, 7.83, 16.21], [3.68, 5.08, 16.21], [1.39, 3.84, 17.21], [0.9, 1.1, 17.21], [0.0, 5.0, 17.97], [-2.29, 7.75, 17.97], [-1.39, 6.16, 18.74], [-0.9, 8.91, 18.74], [1.39, 2.18, 19.73], [0.9, 4.92, 19.73], [0.0, 3.33, 20.5], [-2.29, 6.08, 20.5], [3.19, 4.48, 21.26], [-0.9, 7.23, 21.26], [-3.16, 6.04, 22.3], [0.88, 3.28, 22.3], [0.01, 1.67, 23.04], [2.32, 4.41, 23.02], [-1.46, 8.26, 23.76], [-0.9, 5.55, 23.82], [1.42, 4.37, 24.84], [0.91, 1.6, 24.9], [4.55, 5.46, 25.57], [-2.26, 8.27, 25.58], [-1.28, 6.68, 26.38], [-0.78, 9.33, 26.14], [-3.21, 5.0, 7.09], [0.91, 7.75, 7.09], [0.13, 6.22, 7.88], [-2.42, 3.47, 7.88], [-1.4, 1.84, 8.54], [-0.9, 4.58, 8.55], [1.39, 8.84, 9.67], [0.9, 6.09, 9.67], [-0.02, 9.99, 10.38], [2.31, 7.24, 10.38], [3.19, 5.65, 11.14], [-0.9, 2.9, 11.14], [1.39, 7.18, 12.15], [-3.68, 4.43, 12.15], [0.0, 8.34, 12.92], [2.29, 5.59, 12.92], [-1.39, 4.0, 13.68], [-0.9, 1.25, 13.68], [1.39, 5.51, 14.68], [0.9, 8.26, 14.68], [0.0, 6.67, 15.44], [-2.29, 3.92, 15.44], [-1.39, 2.33, 16.21], [-0.9, 5.08, 16.21], [-3.2, 3.84, 17.21], [0.9, 6.59, 17.21], [0.0, 10.5, 17.97], [2.29, 7.75, 17.97], [3.2, 6.16, 18.74], [-0.9, 3.41, 18.74], [1.39, 7.67, 19.73], [-3.68, 4.92, 19.73], [0.0, 8.83, 20.5], [2.29, 6.08, 20.5], [-1.39, 4.49, 21.28], [-0.9, 1.74, 21.28], [1.4, 6.02, 22.3], [0.88, 8.77, 22.31], [-0.03, 7.15, 23.01], [-2.3, 4.41, 23.03], [-1.41, 2.81, 23.8], [3.76, 5.52, 23.75], [-3.1, 4.39, 24.9], [0.81, 7.12, 24.83], [0.02, 5.47, 25.53], [2.25, 8.18, 25.55], [3.09, 6.58, 26.12], [-0.86, 3.85, 26.27], [1.54, 5.25, 38.89], [-0.75, 5.25, 38.99], [-3.4, 5.25, 38.42], [3.36, 6.68, 38.48], [-1.22, 9.31, 38.48], [0.69, 3.14, 37.85], [0.69, 7.36, 37.85], [-1.86, 7.1, 37.96], [-1.86, 3.41, 37.97], [4.18, 5.25, 36.66], [1.86, 5.25, 36.44], [-0.84, 5.25, 36.11], [-3.19, 6.7, 35.97], [1.4, 9.3, 35.98], [-1.22, 8.54, 35.67], [-1.22, 1.96, 35.66], [0.83, 7.08, 35.32], [0.82, 3.42, 35.32], [-2.57, 5.25, 34.16], [4.23, 5.25, 34.14], [1.56, 5.25, 33.65], [-0.78, 6.7, 33.59], [-0.79, 3.8, 33.59], [1.15, 8.59, 33.18], [1.16, 1.91, 33.16], [3.23, 7.07, 32.98], [-1.36, 8.93, 32.97], [-0.1, 5.22, 31.72], [-2.45, 5.23, 31.67], [4.06, 5.31, 31.2], [1.69, 6.69, 31.2], [1.73, 3.84, 31.15], [-0.88, 3.04, 30.79], [-0.93, 7.43, 30.85], [1.14, 1.57, 30.44], [1.04, 8.91, 30.54], [2.45, 5.33, 29.23], [0.05, 5.41, 29.16], [-2.64, 5.02, 28.81], [-0.26, 1.13, 28.56], [-0.45, 9.21, 28.68], [1.5, 3.19, 28.43], [1.76, 7.63, 28.54], [-1.41, 7.03, 28.27], [-0.9, 3.46, 28.14]], "relaxed_positions_A": [[1.38, 5.0, 7.09], [0.91, 2.26, 7.09], [0.13, 0.72, 7.88], [2.16, 3.47, 7.88], [-1.4, 7.33, 8.54], [3.69, 4.58, 8.55], [1.39, 3.35, 9.67], [-3.68, 6.09, 9.67], [-0.02, 4.5, 10.38], [-2.27, 7.24, 10.38], [-1.4, 5.65, 11.14], [-0.9, 8.4, 11.14], [1.39, 1.68, 12.15], [0.9, 4.43, 12.15], [0.0, 2.84, 12.92], [-2.29, 5.59, 12.92], [3.2, 4.0, 13.68], [-0.9, 6.75, 13.68], [-3.2, 5.51, 14.68], [0.9, 2.76, 14.68], [0.0, 1.17, 15.44], [2.29, 3.92, 15.44], [-1.39, 7.83, 16.21], [3.68, 5.08, 16.21], [1.39, 3.84, 17.21], [0.9, 1.1, 17.21], [0.0, 5.0, 17.97], [-2.29, 7.75, 17.97], [-1.39, 6.16, 18.74], [-0.9, 8.91, 18.74], [1.39, 2.18, 19.73], [0.9, 4.92, 19.73], [0.0, 3.33, 20.5], [-2.29, 6.08, 20.5], [3.18, 4.47, 21.25], [-0.89, 7.22, 21.25], [-3.16, 6.04, 22.28], [0.88, 3.28, 22.28], [0.02, 1.67, 23.06], [2.31, 4.41, 23.03], [-1.47, 8.26, 23.76], [-0.88, 5.54, 23.82], [1.42, 4.36, 24.84], [0.91, 1.6, 24.88], [4.54, 5.47, 25.57], [-2.26, 8.25, 25.6], [-1.28, 6.68, 26.39], [-0.79, 9.33, 26.15], [-3.21, 5.0, 7.09], [0.91, 7.75, 7.09], [0.13, 6.22, 7.88], [-2.42, 3.47, 7.88], [-1.4, 1.84, 8.54], [-0.9, 4.58, 8.55], [1.39, 8.84, 9.67], [0.9, 6.09, 9.67], [-0.02, 9.99, 10.38], [2.31, 7.24, 10.38], [3.19, 5.65, 11.14], [-0.9, 2.9, 11.14], [1.39, 7.18, 12.15], [-3.68, 4.43, 12.15], [0.0, 8.34, 12.92], [2.29, 5.59, 12.92], [-1.39, 4.0, 13.68], [-0.9, 1.25, 13.68], [1.39, 5.51, 14.68], [0.9, 8.26, 14.68], [0.0, 6.67, 15.44], [-2.29, 3.92, 15.44], [-1.39, 2.33, 16.21], [-0.9, 5.08, 16.21], [-3.2, 3.84, 17.21], [0.9, 6.59, 17.21], [0.0, 10.5, 17.97], [2.29, 7.75, 17.97], [3.2, 6.16, 18.74], [-0.9, 3.41, 18.74], [1.39, 7.67, 19.73], [-3.68, 4.92, 19.73], [0.0, 8.83, 20.5], [2.29, 6.08, 20.5], [-1.4, 4.48, 21.27], [-0.89, 1.73, 21.27], [1.4, 6.02, 22.29], [0.87, 8.77, 22.29], [-0.03, 7.15, 23.02], [-2.3, 4.42, 23.05], [-1.42, 2.8, 23.79], [3.77, 5.51, 23.72], [-3.11, 4.39, 24.88], [0.81, 7.12, 24.82], [0.03, 5.47, 25.57], [2.24, 8.19, 25.56], [3.08, 6.57, 26.08], [-0.87, 3.85, 26.28], [1.56, 5.25, 38.93], [-0.73, 5.25, 39.03], [-3.38, 5.25, 38.47], [3.38, 6.69, 38.52], [-1.2, 9.31, 38.52], [0.7, 3.14, 37.89], [0.7, 7.36, 37.89], [-1.84, 7.1, 38.01], [-1.84, 3.41, 38.01], [4.2, 5.25, 36.7], [1.87, 5.25, 36.48], [-0.82, 5.26, 36.15], [-3.17, 6.7, 36.02], [1.42, 9.3, 36.02], [-1.2, 8.54, 35.72], [-1.21, 1.96, 35.71], [0.84, 7.08, 35.36], [0.84, 3.42, 35.37], [-2.55, 5.25, 34.2], [4.24, 5.25, 34.18], [1.58, 5.25, 33.7], [-0.77, 6.71, 33.63], [-0.77, 3.8, 33.63], [1.15, 8.61, 33.18], [1.17, 1.91, 33.17], [3.23, 7.08, 33.02], [-1.37, 8.93, 33.05], [-0.06, 5.21, 31.79], [-2.4, 5.23, 31.69], [4.11, 5.36, 31.23], [1.71, 6.67, 31.23], [1.78, 3.84, 31.19], [-0.8, 2.97, 30.88], [-0.9, 7.43, 30.88], [1.2, 1.56, 30.44], [1.08, 8.91, 30.57], [2.39, 5.31, 29.22], [0.01, 5.36, 29.23], [-2.68, 5.0, 28.82], [-0.31, 1.1, 28.64], [-0.5, 9.2, 28.75], [1.44, 3.15, 28.48], [1.71, 7.63, 28.58], [-1.43, 7.01, 28.34], [-0.94, 3.43, 28.18]], "largest_force_eV_per_A": 0.009}, "run_times": ["structure search with the learned potential PET-MAD and D3 (141 atoms): 276 s on 16 vCPUs (AMD EPYC).", "r²SCAN+rVV10 potentials and edges of a bulk crystal in our DFT code (6 atoms): 3 s on 16 vCPUs (AMD EPYC).", "HSE06 band edges of a bulk crystal in our DFT code (6 atoms): 5 s on 16 vCPUs (Intel Xeon).", "r²SCAN+rVV10 relaxation of a slab in our DFT code, 3 runs (45 to 141 atoms): 35 to 246 s each on 16 vCPUs (AMD EPYC).", "r²SCAN+rVV10 single point of a slab in our DFT code, 3 runs (45 to 141 atoms): 53 to 435 s each on 16 vCPUs (AMD EPYC)."]}